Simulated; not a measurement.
{"property": "how strain changes a point defect's energies", "host": "zinc-blende GaP", "formula": "GaP", "defect": "N on a site of P paired with a vacancy of Ga", "symbol": "N_P–v_Ga", "method": "Plane-wave PAW DFT, in a supercell of 256 sites with one k-point away from Γ, Gaussian smearing of 0.01 eV and no symmetry, at 0 K and without vibrations, dispersion or spin–orbit coupling. Each charge starts from its own lowest site, structure and spin, which a search of many sites, rebonded shapes and random moves had found in r²SCAN and HSE06, without strain and with an older build. Other low shapes or spins were tried again here, and any that came lower was taken. HSE06 relaxed the atoms to 0.005 eV/Å without strain, and to 0.01 at each strain of the series. DD-r²SCAN and r²SCAN each moved the atoms again, without strain. Each method has its own lattice and elastic constants, and its cutoff's middle is 510 eV in HSE06, 570 eV in DD-r²SCAN and 570 eV in r²SCAN. DD-r²SCAN is a dielectric-dependent global hybrid on r²SCAN, whose 10.7% of exact exchange is the inverse of r²SCAN's optical permittivity. G₀W₀ gives only the slope of the host's gap, on r²SCAN's orbitals and lattice and among 6×6×6 k-points. Each relaxed cell was searched for lower electronic states, with an open shell's net spin held. A strained one starts from the unstrained structure and magnetic order, so another form may come lower under strain. Dipoles come from the stress less the perfect supercell's, averaged over the defect's own symmetry. Charged formation energies have Kumagai and Oba's correction, with r²SCAN's static permittivity and its slope in the strain. Their dipoles take the band edge's own slope, in place of the program's estimated offset.", "known_error": "Against measurements, and as a share of their mean size, HSE06 missed the volumes of 12 dopants in Si, Ge, GaAs and diamond by 20% on average, the pressure shifts of 16 levels in Si, Ge, GaAs and InP by 19%, and the traceless dipoles of 6 defects in Si and diamond by 26%, with every clear sign right. Most of those levels' shifts are largely the band's own. No other host was checked, and so no oxide or nitride.", "definitions": "Strain and stress are positive in tension. The conventional cell's a lies along x and its b in the plane of x and y, and tensors are listed as xx, yy, zz, yz, xz and xy. The elastic dipole is minus the formation energy's slope in the strain, with the atoms' chemical potentials fixed. The relaxation volume is that energy's slope in the pressure, where 1 Å³ is 6.24 meV/GPa. It's the crystal's change of volume at a fixed number of sites. An atom's listed neighbours are only its nearest, and may leave out bonds that are over about a tenth longer. So these volumes and the series leave out the new site that a vacancy's atom may take elsewhere, which its formation volume and enthalpy would include. A charged defect's values depend on where its electrons go, and have the Fermi level tied to the valence band's top unless they name the conduction band. Where a strain splits either edge, dipoles and slopes take its mean, while the series takes the highest valence state and the lowest conduction one. Under biaxial strain the crystal is a film on the named plane with a free face, and under uniaxial stress a bar along the named direction with free sides, both by linear elasticity. Slopes are for the printed orientation under each equivalent plane or direction. The series takes at each sign the one that lowers the energy most, as if the defect could turn. Each charge is oriented and turned by itself, so the difference of two charges' printed slopes needn't be a level's.", "notes": ["By the search it can also take the charge 0, at which it wasn't strained.", "At a biaxial strain of -2% in HSE06, the charge -2 may have changed its form, as an atom moved 0.30 Å and its spin moved."], "host_crystal": {"space_group": "F-43m", "a_b_c_Å": {"HSE06": [5.465, 5.465, 5.465], "DD-r²SCAN": [5.444, 5.444, 5.444], "r²SCAN": [5.452, 5.452, 5.452]}, "volume_per_atom_Å3": {"HSE06": 20.4, "DD-r²SCAN": 20.17, "r²SCAN": 20.26}, "bulk_modulus_GPa": {"HSE06": 88, "DD-r²SCAN": 91, "r²SCAN": 88}, "elastic_constants_in_HSE06_GPa": {"C11": 142, "C12": 61, "C44": 72}, "band_gap_eV": {"HSE06": 2.27, "DD-r²SCAN": 2.35, "r²SCAN": 1.85}, "gap_under_pressure_meV_per_GPa": {"HSE06": -19.7, "DD-r²SCAN": -18.0, "r²SCAN": -19.1, "G₀W₀": -13.3}, "dipole_to_add_per_unit_charge_for_the_conduction_band_in_HSE06_eV": [-1.7, -1.7, -1.7, 0.0, 0.0, 0.0]}, "states": [{"charge": -1, "net_spin_μB": 2, "structure_in_HSE06": {"point_group_within_0.04_Å": "3m", "in_words": "One N has 3 Ga at 1.90 Å, and lies 0.42 Å from a site of P, which in the perfect crystal has 4 neighbours at a mean 2.37 Å. A site of Ga, which in the perfect crystal has 4 neighbours at a mean 2.37 Å, is empty, with 3 P at 2.26 to 2.28 Å and 1 N at 2.79 Å from its middle. The host's other largest moves are Ga by 0.36 Å, Ga by 0.36 Å and Ga by 0.36 Å. The largest moments, in μB, are 0.44 on P, 0.43 on P and 0.43 on P.", "nearest_atoms_Å": ["N 0.81 0.81 -0.81", "Ga -0.52 1.77 -1.77", "Ga 1.77 1.77 0.52", "Ga 1.77 -0.52 -1.77", "P -2.14 -2.13 -0.45", "P -2.14 0.46 2.14", "P 0.46 -2.14 2.14"]}, "Bader_charges_and_volumes_in_HSE06": "N -1.57 e and 19.4 Å³; the perfect host's Ga +0.97 e and 14.6 Å³; the perfect host's P -0.97 e and 26.2 Å³", "elastic_dipole_eV": {"HSE06": [-12.2, -12.2, -12.2, -4.8, -4.8, 4.8], "DD-r²SCAN": [-12.5, -12.5, -12.5, -4.8, -4.8, 4.8], "r²SCAN": [-12.4, -12.4, -12.4, -4.7, -4.7, 4.7]}, "relaxation_volume_Å3": {"HSE06": -22.3, "DD-r²SCAN": -22.1, "r²SCAN": -22.6}, "relaxation_volume_with_the_Fermi_level_at_the_conduction_band_Å3": {"HSE06": -19.1, "DD-r²SCAN": -19.2, "r²SCAN": -19.6}, "slopes_of_the_formation_energy": {"meV_per_%_of_biaxial_strain": {"(0 0 1), (0 1 0), (1 0 0)": {"HSE06": 139, "DD-r²SCAN": 143, "r²SCAN": 142}}, "meV_per_%_of_strain_under_uniaxial_stress": {"[1 1 0], [1 0 -1], [0 1 -1]": {"HSE06": 19, "DD-r²SCAN": 21, "r²SCAN": 22}, "[1 -1 0], [0 1 1], [1 0 1]": {"HSE06": 117, "DD-r²SCAN": 119, "r²SCAN": 118}}}}, {"charge": -2, "net_spin_μB": 1, "structure_in_HSE06": {"point_group_within_0.04_Å": "m", "in_words": "One N has 3 Ga at 1.90 Å, and lies 0.44 Å from a site of P, which in the perfect crystal has 4 neighbours at a mean 2.37 Å. A site of Ga, which in the perfect crystal has 4 neighbours at a mean 2.37 Å, is empty, with 2 P at 2.13 Å, 1 P at 2.40 Å and 1 N at 2.81 Å from its middle. The host's other largest moves are Ga by 0.36 Å, Ga by 0.36 Å and Ga by 0.35 Å. The largest moments, in μB, are 0.57 on P.", "nearest_atoms_Å": ["N -0.81 -0.81 -0.81", "Ga -1.77 -1.74 0.54", "Ga 0.54 -1.74 -1.77", "Ga -1.75 0.55 -1.75", "P 2.09 2.01 -0.40", "P -0.40 2.02 2.09", "P 2.21 -0.54 2.21"]}, "Bader_charges_and_volumes_in_HSE06": "N -1.57 e and 19.0 Å³", "elastic_dipole_eV": {"HSE06": [-12.1, -14.1, -12.1, 4.5, 1.6, 4.5], "DD-r²SCAN": [-12.3, -14.5, -12.3, 4.5, 1.4, 4.5], "r²SCAN": [-12.5, -14.8, -12.5, 4.6, 1.4, 4.6]}, "relaxation_volume_Å3": {"HSE06": -23.3, "DD-r²SCAN": -23.0, "r²SCAN": -24.2}, "relaxation_volume_with_the_Fermi_level_at_the_conduction_band_Å3": {"HSE06": -17.0, "DD-r²SCAN": -17.3, "r²SCAN": -18.1}, "slopes_of_the_formation_energy": {"meV_per_%_of_biaxial_strain": {"(0 0 1), (1 0 0)": {"HSE06": 158, "DD-r²SCAN": 162, "r²SCAN": 167}, "(0 1 0)": {"HSE06": 121, "DD-r²SCAN": 123, "r²SCAN": 123}}, "meV_per_%_of_strain_under_uniaxial_stress": {"[1 1 0], [0 1 1]": {"HSE06": 31, "DD-r²SCAN": 34, "r²SCAN": 35}, "[1 -1 0], [0 1 -1]": {"HSE06": 123, "DD-r²SCAN": 125, "r²SCAN": 129}, "[1 0 -1]": {"HSE06": 75, "DD-r²SCAN": 75, "r²SCAN": 74}, "[1 0 1]": {"HSE06": 43, "DD-r²SCAN": 46, "r²SCAN": 47}}}}, {"charge": -3, "net_spin_μB": 0, "structure_in_HSE06": {"point_group_within_0.04_Å": "3m", "in_words": "One N has 3 Ga at 1.90 Å, and lies 0.45 Å from a site of P, which in the perfect crystal has 4 neighbours at a mean 2.37 Å. A site of Ga, which in the perfect crystal has 4 neighbours at a mean 2.37 Å, is empty, with 3 P at 2.14 Å and 1 N at 2.82 Å from its middle. The host's other largest moves are Ga by 0.36 Å, Ga by 0.36 Å and Ga by 0.36 Å.", "nearest_atoms_Å": ["N 0.81 -0.81 0.81", "Ga -0.56 -1.74 1.74", "Ga 1.74 0.56 1.74", "Ga 1.74 -1.74 -0.56", "P -2.06 -0.42 -2.06", "P 0.42 2.06 -2.06", "P -2.06 2.06 0.42"]}, "Bader_charges_and_volumes_in_HSE06": "N -1.57 e and 18.7 Å³", "elastic_dipole_eV": {"HSE06": [-13.4, -13.4, -13.4, -2.4, 2.4, -2.4], "DD-r²SCAN": [-13.6, -13.6, -13.6, -2.3, 2.3, -2.3], "r²SCAN": [-13.5, -13.5, -13.5, -2.2, 2.2, -2.2]}, "relaxation_volume_Å3": {"HSE06": -24.5, "DD-r²SCAN": -24.0, "r²SCAN": -24.7}, "relaxation_volume_with_the_Fermi_level_at_the_conduction_band_Å3": {"HSE06": -15.0, "DD-r²SCAN": -15.4, "r²SCAN": -15.5}, "slopes_of_the_formation_energy": {"meV_per_%_of_biaxial_strain": {"(0 0 1), (0 1 0), (1 0 0)": {"HSE06": 153, "DD-r²SCAN": 156, "r²SCAN": 155}}, "meV_per_%_of_strain_under_uniaxial_stress": {"[1 1 0], [1 0 -1], [0 1 1]": {"HSE06": 99, "DD-r²SCAN": 100, "r²SCAN": 99}, "[1 -1 0], [0 1 -1], [1 0 1]": {"HSE06": 50, "DD-r²SCAN": 53, "r²SCAN": 53}}}}], "levels": [{"transition": "(-1/-2)", "above_the_valence_band_eV": {"HSE06": 0.77, "DD-r²SCAN": 0.81, "r²SCAN": 0.58}, "growth_of_its_distance_from_the_valence_band_meV_per_GPa": {"HSE06": -6, "DD-r²SCAN": -6, "r²SCAN": -10}, "growth_of_its_distance_from_the_conduction_band_meV_per_GPa": {"HSE06": -13, "DD-r²SCAN": -12, "r²SCAN": -9}}, {"transition": "(-2/-3)", "above_the_valence_band_eV": {"HSE06": 1.08, "DD-r²SCAN": 1.12, "r²SCAN": 0.86}, "growth_of_its_distance_from_the_valence_band_meV_per_GPa": {"HSE06": -8, "DD-r²SCAN": -6, "r²SCAN": -3}, "growth_of_its_distance_from_the_conduction_band_meV_per_GPa": {"HSE06": -12, "DD-r²SCAN": -12, "r²SCAN": -16}}], "agreement_of_the_methods": "Each of the defect's volumes and slopes has 3 methods. Of the 22 that aren't close to zero, they agree on every sign, and their range is a median 5% of the largest size. They agree on the order of the charges' volumes.", "series_in_HSE06": {"hydrostatic_pressure": {"volume_change_%": [-1.5, 0.0, 1.5], "pressure_GPa": [1.36, 0.0, -1.27], "band_gap_eV": [2.246, 2.271, 2.295], "charge_-1": {"change_in_formation_energy_meV": [-197, 0, 170], "mean_distance_from_N_to_its_3_nearest_Ga_Å": [1.897, 1.903, 1.909], "mean_distance_from_an_empty_site_of_Ga_to_its_neighbours_Å": [2.351, 2.4, 2.448]}, "charge_-2": {"change_in_formation_energy_meV": [-206, 0, 177], "mean_distance_from_N_to_its_3_nearest_Ga_Å": [1.895, 1.901, 1.906], "mean_distance_from_an_empty_site_of_Ga_to_its_neighbours_Å": [2.323, 2.369, 2.415]}, "charge_-3": {"change_in_formation_energy_meV": [-216, 0, 188], "mean_distance_from_N_to_its_3_nearest_Ga_Å": [1.893, 1.899, 1.904], "mean_distance_from_an_empty_site_of_Ga_to_its_neighbours_Å": [2.276, 2.313, 2.349]}, "(-1/-2)_above_the_valence_band_eV": [0.761, 0.769, 0.777], "(-2/-3)_above_the_valence_band_eV": [1.066, 1.076, 1.087]}, "biaxial_strain_on_(0 0 1)_unless_another_is_named": {"strain_%": [-2.0, -1.0, 0.0, 1.0, 2.0], "stress_GPa": [-3.21, -1.55, 0.0, 1.46, 2.82], "volume_change_per_unit_strain": 1.14, "band_gap_eV": [2.047, 2.16, 2.271, 2.114, 1.96], "rise_of_the_valence_top_beyond_its_mean_slope_meV": [82, 39, 0, 71, 138], "what_spin–orbit_coupling_would_add_to_that_rise_meV": [-1, -1, 0, -19, -24], "charge_-1": {"change_in_formation_energy_meV": [-451, -202, 0, 42, 54], "mean_distance_from_N_to_its_3_nearest_Ga_Å": [1.896, 1.899, 1.903, 1.908, 1.913], "mean_distance_from_an_empty_site_of_Ga_to_its_neighbours_Å": [2.334, 2.369, 2.4, 2.453, 2.498]}, "charge_-2": {"plane": ["(0 0 1)", "(0 0 1)", null, "(0 1 0)", "(0 1 0)"], "change_in_formation_energy_meV": [-598, -260, 0, -32, -79], "mean_distance_from_N_to_its_3_nearest_Ga_Å": [1.892, 1.896, 1.901, 1.905, 1.909], "mean_distance_from_an_empty_site_of_Ga_to_its_neighbours_Å": [2.27, 2.325, 2.369, 2.399, 2.431]}, "charge_-3": {"change_in_formation_energy_meV": [-610, -285, 0, -72, -159], "mean_distance_from_N_to_its_3_nearest_Ga_Å": [1.89, 1.894, 1.899, 1.903, 1.908], "mean_distance_from_an_empty_site_of_Ga_to_its_neighbours_Å": [2.259, 2.286, 2.313, 2.341, 2.37]}, "(-1/-2)_above_the_valence_band_eV": [0.622, 0.712, 0.769, 0.695, 0.636], "(-2/-3)_above_the_valence_band_eV": [1.064, 1.05, 1.076, 1.036, 0.996]}, "uniaxial_stress_along_[1 1 0]_unless_another_is_named": {"strain_%": [-1.0, 0.0, 1.0], "stress_GPa": [-1.5, 0.0, 1.44], "volume_change_per_unit_strain": 0.56, "band_gap_eV": [2.176, 2.271, 2.184], "rise_of_the_valence_top_beyond_its_mean_slope_meV": [60, 0, 34], "what_spin–orbit_coupling_would_add_to_that_rise_meV": [-17, 0, -6], "charge_-1": {"direction": ["[1 -1 0]", null, "[1 1 0]"], "change_in_formation_energy_meV": [-191, 0, -21], "mean_distance_from_N_to_its_3_nearest_Ga_Å": [1.9, 1.903, 1.904], "mean_distance_from_an_empty_site_of_Ga_to_its_neighbours_Å": [2.385, 2.4, 2.418]}, "charge_-2": {"direction": ["[1 -1 0]", null, "[1 1 0]"], "change_in_formation_energy_meV": [-259, 0, -42], "mean_distance_from_N_to_its_3_nearest_Ga_Å": [1.897, 1.901, 1.902], "mean_distance_from_an_empty_site_of_Ga_to_its_neighbours_Å": [2.342, 2.369, 2.385]}, "charge_-3": {"direction": ["[1 1 0]", null, "[1 -1 0]"], "change_in_formation_energy_meV": [-287, 0, -58], "mean_distance_from_N_to_its_3_nearest_Ga_Å": [1.895, 1.899, 1.9], "mean_distance_from_an_empty_site_of_Ga_to_its_neighbours_Å": [2.301, 2.313, 2.327]}, "(-1/-2)_above_the_valence_band_eV": [0.701, 0.769, 0.748], "(-2/-3)_above_the_valence_band_eV": [1.048, 1.076, 1.06]}}, "run_times": ["r²SCAN relaxation and search for lower states of the perfect supercell, in the DFT code (256 atoms): 223 s on 32 vCPUs (AMD EPYC).", "r²SCAN relaxation, in the DFT code, 2 runs (255 atoms): 116 to 267 s each on 32 vCPUs (AMD EPYC).", "HSE06 relaxation and search for lower states of the perfect supercell, in the DFT code (256 atoms): 81 s on one H100.", "HSE06 relaxation and search for lower states, in the DFT code, 2 runs (255 atoms): 3,014 to 7,974 s each on 32 vCPUs (AMD EPYC, Intel Xeon).", "HSE06 relaxations and searches for lower states under strain of the perfect supercell, in the DFT code, 4 runs (256 atoms): 134 to 281 s each on one H200.", "HSE06 relaxations and searches for lower states under strain of the perfect supercell, in the DFT code (256 atoms): 145 s on one H100.", "HSE06 relaxations and searches for lower states under strain, in the DFT code, 3 runs (255 atoms): 18,009 to 31,437 s each on 32 vCPUs (AMD EPYC, Intel Xeon).", "HSE06 relaxation and search for lower states, in the DFT code (255 atoms): 79 s on one H200.", "DD-r²SCAN relaxation and search for lower states of the perfect supercell, in the DFT code (256 atoms): 99 s on one H200.", "DD-r²SCAN relaxation and search for lower states, in the DFT code, 3 runs (255 atoms): 110 to 149 s each on one H100.", "r²SCAN relaxation and search for lower states, in the DFT code, 3 runs (255 atoms): 332 to 941 s each on 32 vCPUs (AMD EPYC 9755)."]}